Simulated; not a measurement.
{"subject": "Diffusion of B as an interstitial along the Σ3 (111)[1-10] symmetric tilt boundary of RuAl (CsCl type)", "series": ["Interstitials diffusing along the Σ3 (111)[1-10] symmetric tilt boundary of RuAl (CsCl type), in which the moving element changes", "Diffusion of B as an interstitial along grain boundaries of RuAl (CsCl type), in which the boundary changes"], "method": "Plane-wave PAW r²SCAN, at a cutoff of 450 eV, with no spin–orbit coupling, zero-point energy, tunnelling or entropy. The periodic cell has 112 sites and one defect, 8.4 Å from its images. Its size is fixed, as are the atoms at its second boundary, 12.5 Å away. The perfect crystal's cell has 128 sites, and meshes that are about as dense. A learned potential proposed the defect's forms and the hops between them, some of several atoms at once, within about 4.5 Å of the boundary. An optimiser of ours then relaxed on r²SCAN's forces the forms that might be lowest, and the forms and saddles of the lowest routes, aiming at 0.03 eV/Å, on 6 k-points and with a Gaussian smearing of 0.25 eV. Those runs had no spin. Hops in which atoms pass from site to site in a ring round the cell, or that take an antisite about half its width from the rest of the defect, were left out. Each relaxed hop was traced from end to end, in steps that move no atom by more than about 1 Å, so a short one may have no points but its ends and its top. No frequencies were calculated. Each energy is a single point on 39 k-points, with a search for lower electronic states, extrapolated from a smearing of 0.15 eV. There the program solves a few k-points and interpolates to the rest, and the search's trials take a coarser mesh. The other methods are such single points on r²SCAN's deciding structures, on 39 k-points, scaled to their own volume of RuAl: PBEsol (360 eV, lengths × 0.9975) and RPBE (360 eV, lengths × 1.0131). Lengths, charges and moments are r²SCAN's. A route is a chain of hops that carries B on without end, at least partly along the named direction, and its migration barrier is its highest point over that defect's lowest form. Each migration barrier counts from the lowest state in its own cell, so where the boundary binds the mover it can have a higher one than the crystal and still carry more.", "known_errors": "In random cases without a gap, a second search, twice as hard and on another potential, changed the easiest direction's value by 0.03 eV on average (2% of the mean value), and by over 0.1 eV in 4 of 32, and the other direction's by 0.02 eV on average (1% of the mean value), and by over 0.1 eV in 3 of 32. In tests, mostly of metals' grain boundaries, a new search in a cell of about twice the area changed the easiest direction's value by 0.15 eV on average (8% of the mean value), and by over 0.1 eV in 7 of 12, and the other direction's by 0.13 eV on average (6% of the mean value), and by over 0.1 eV in 3 of 11. One ordered boundary or interface at 0 K isn't a real one, which is more disordered and has many routes.", "lab_check": "Too few measurements could be compared to pass or fail our migration barriers in conducting compounds. The mean error of r²SCAN was 1.56 eV for 3 loosely measured activation energies of guests in films of TiN (205% of their size, with all of ours too high). Such measurements disagree widely, and a film may have open gaps between its grains.", "clean_boundary": {"method": "r²SCAN", "crystal": "CsCl type", "sigma": 3, "disorientation_deg": 60.0, "energy_J_m2": 1.557, "excess_volume_A": 0.43, "roomiest_hole_radius_A": 2.08, "roomiest_hole_radius_in_the_bulk_A": 1.67, "repeat_in_coincidence_cells": 1, "found_by": "A search of 1,140 trials on interatomic potentials, ranked by the learned PET-MAD, varied the grains' slide, the boundary's number of atoms and its repeat, at the crystal's composition. r²SCAN relaxed the lowest candidates, and this is the lowest of those that ended soundly, or the simplest that ties with it."}, "doubts": ["Some of these results are doubtful; see the notes after them."], "in_the_perfect_crystal": [{"defect": "B as an interstitial", "searched": {"PET-MAD": {"starts": 23, "forms": 2, "paths": 13}, "r²SCAN": {"forms": 1, "paths": 1, "further_tops_looked_at": 1}}, "forms": [{"form": "A", "B": {"neighbours_A": {"Al": [1.97, 1.97], "Ru": [2.04, 2.04, 2.04, 2.04]}, "next_atom_beyond_those_A": 3.35, "Voronoi_volume_A3": 8.2, "Bader_charge_e": -1.06}, "over_the_lowest_form_eV": {"r²SCAN": 0.0}}], "main_hops": [{"hop": 1, "between_forms": ["A", "A"], "atoms_that_move_A": [["B", 2.11]], "B_at_the_top": {"neighbours_A": {"Ru": [1.83, 2.1, 2.36, 2.37], "Al": [1.92, 2.43, 2.43]}, "next_atom_beyond_those_A": 2.8, "Voronoi_volume_A3": 9.4, "Bader_charge_e": -0.55}, "top_over_its_two_ends_eV": {"r²SCAN": [1.38, 1.38]}, "top_over_the_lowest_form_eV": {"r²SCAN": 1.38}}], "lowest_route_in_any_direction": {"hops_in_a_repeat": 2, "repeat_A": 2.98, "highest_hop": 1, "migration_barrier_eV": {"r²SCAN": 1.38, "PBEsol": 1.37, "RPBE": 1.29}}}], "at_the_boundary": [{"defect": "B as an interstitial", "searched": {"PET-MAD": {"starts": 51, "forms": 9, "paths": 108}, "r²SCAN": {"forms": 3, "paths": 1, "further_tops_looked_at": 4}}, "forms": [{"form": "A", "B": {"height_A": 2.66, "neighbours_A": {"Ru": [2.0, 2.09, 2.09, 2.29], "Al": [2.22, 2.27]}, "next_atom_beyond_those_A": 2.81, "Voronoi_volume_A3": 10.0, "Bader_charge_e": -0.53}, "atoms_between_sites": ["Al", "B"], "host_atoms_well_off_their_sites": 1, "over_the_lowest_form_eV": {"r²SCAN": 0.0}}, {"form": "B", "B": {"height_A": 0.0, "neighbours_A": {"Al": [2.18, 2.18, 2.47, 2.48, 2.49], "Ru": [2.59, 2.6, 2.6, 2.6, 2.62, 2.62]}, "next_atom_beyond_those_A": 3.65, "Voronoi_volume_A3": 11.0, "Bader_charge_e": -1.31}, "over_the_lowest_form_eV": {"r²SCAN": 0.27}}, {"form": "C", "B": {"height_A": 1.33, "neighbours_A": {"Ru": [1.88, 2.23, 2.23, 2.24], "Al": [1.98]}, "next_atom_beyond_those_A": 2.53, "Voronoi_volume_A3": 9.6, "Bader_charge_e": -0.68}, "over_the_lowest_form_eV": {"r²SCAN": 0.83}}], "main_hops": [{"hop": 1, "between_forms": ["B", "C"], "atoms_that_move_A": [["B", 2.78]], "B_at_the_top": {"height_A": 1.1, "neighbours_A": {"Ru": [1.99, 2.01, 2.02], "Al": [2.02, 2.05]}, "next_atom_beyond_those_A": 2.96, "Voronoi_volume_A3": 10.4, "Bader_charge_e": -0.87}, "top_over_its_two_ends_eV": {"r²SCAN": [0.64, 0.08]}, "top_over_the_lowest_form_eV": {"r²SCAN": 0.91}}], "lowest_route_along_[1-10]": {"hops_in_a_repeat": 2, "repeat_A": {"[1-10]": 2.11, "[11-2]": 3.65}, "highest_hop": 1, "migration_barrier_eV": {"r²SCAN": 0.91, "PBEsol": 0.96, "RPBE": 0.79}}, "lowest_route_along_[11-2]": {"hops_in_a_repeat": 2, "repeat_A": {"[1-10]": 2.11, "[11-2]": 3.65}, "highest_hop": 1, "migration_barrier_eV": {"r²SCAN": 0.91, "PBEsol": 0.96, "RPBE": 0.79}}}], "result": {"in the perfect crystal": {"migration_barrier_eV": {"r²SCAN": 1.38, "PBEsol": 1.37, "RPBE": 1.29}}, "along [1-10]": {"migration_barrier_eV": {"r²SCAN": 0.91, "PBEsol": 0.96, "RPBE": 0.79}}, "along [11-2]": {"migration_barrier_eV": {"r²SCAN": 0.91, "PBEsol": 0.96, "RPBE": 0.79}}, "segregation_energy_eV_negative_if_bound": {"r²SCAN": -0.12, "PBEsol": -0.25, "RPBE": -0.09}, "easiest_top_over_the_lowest_state_in_the_perfect_crystal_eV": {"r²SCAN": 0.79, "PBEsol": 0.71, "RPBE": 0.7}, "easiest_direction_less_the_perfect_crystal_eV": {"r²SCAN": -0.47, "PBEsol": -0.41, "RPBE": -0.5}, "agreement": "The methods agree on the sign. In r²SCAN, PBEsol and RPBE the migration barrier is lower along the boundary. They span 0.09 eV, or 18% of the largest.", "with_the_segregation_energy_counted": {"about": "That difference plus the segregation energy is the change in the activation energy of the flux that this defect carries, while it's dilute and in equilibrium with the perfect crystal. A strongly bound one soon fills its sites, and then gains less. Another defect may carry more.", "easiest_direction_less_the_perfect_crystal_eV": {"r²SCAN": -0.59, "PBEsol": -0.66, "RPBE": -0.6}, "agreement": "The methods agree on the sign. In r²SCAN, PBEsol and RPBE that flux has a lower activation energy along the boundary. They span 0.07 eV, or 11% of the largest."}, "log10_rates": {"about": "The common logarithm of (kT/h) exp(−E/kT), per second, with that migration barrier as E. The prefactor is assumed, and entropies and correlation are left out, so it may be off by a few powers of ten. It's for a defect that is already there.", "at_100_C": {"easiest direction": {"r²SCAN": 0.6, "PBEsol": -0.1, "RPBE": 2.2, "spread": 2.3}, "perfect crystal": {"r²SCAN": -5.7, "PBEsol": -5.6, "RPBE": -4.5, "spread": 1.2}}, "at_400_C": {"easiest direction": {"r²SCAN": 6.3, "PBEsol": 6.0, "RPBE": 7.2, "spread": 1.2}, "perfect crystal": {"r²SCAN": 2.8, "PBEsol": 2.9, "RPBE": 3.5, "spread": 0.7}}}}, "structures": {"of": "B as an interstitial, at the boundary, relaxed in r²SCAN", "cell_A": [[8.4373, 0.0, 0.0], [4.2186, 7.3069, 0.0], [0.0, 0.0, 24.9677]], "boundary_at_z_A": 12.48, "symbols": "Al Ru Al Al Ru Al Ru Al Al Ru Al Ru Al Al Ru Al Ru Al Al Ru Ru Al Ru Al Ru Al Ru Al Ru Al Ru Al Ru Al Ru Al Ru Al Ru Al Ru Al Ru Ru Al Ru Al Ru Al Ru Al Ru Al Ru Al Ru Al Ru Al Ru Al Ru Al Ru Al Ru Ru Al Ru Al Ru Al Ru Al Ru Al Ru Al Ru Al Ru Al Ru Al Ru Al Ru Al Ru Ru Al Ru Al Ru Al Ru Al Ru Al Ru Al Ru Al Ru Al Ru Al Ru Al Ru Al Ru B", "lowest_form_A": [[4.22, 1.22, 0.0], [2.11, 0.0, 1.16], [2.11, 2.44, 1.96], [2.11, 2.44, 23.01], [2.11, 0.0, 23.81], [6.33, 4.87, 0.0], [4.22, 3.65, 1.16], [4.22, 6.09, 1.96], [4.22, 6.09, 23.01], [4.22, 3.65, 23.81], [8.44, 1.22, 0.0], [6.33, 0.0, 1.16], [6.33, 2.44, 1.96], [6.33, 2.44, 23.01], [6.33, 0.0, 23.81], [10.55, 4.87, 0.0], [8.44, 3.65, 1.16], [8.44, 6.09, 1.96], [8.44, 6.09, 23.01], [8.44, 3.65, 23.81], [4.22, 1.22, 2.6], [2.1, -0.01, 3.74], [2.1, 2.43, 4.47], [4.2, 1.21, 5.28], [2.1, -0.0, 6.21], [2.08, 2.44, 7.08], [4.2, 1.21, 7.91], [2.02, -0.05, 8.67], [2.23, 2.41, 9.79], [4.32, 1.27, 11.93], [2.16, 0.04, 11.27], [2.01, 2.53, 12.52], [2.2, 0.05, 13.63], [4.26, 1.24, 14.61], [2.09, 2.46, 15.19], [2.13, 0.01, 16.23], [4.23, 1.23, 17.06], [2.12, 2.45, 17.87], [2.12, 0.01, 18.74], [4.23, 1.22, 19.65], [2.12, 2.44, 20.49], [2.12, 0.0, 21.23], [4.22, 1.22, 22.36], [6.33, 4.87, 2.6], [4.21, 3.65, 3.74], [4.21, 6.08, 4.48], [6.32, 4.86, 5.35], [4.21, 3.64, 6.22], [4.2, 6.08, 7.09], [6.32, 4.85, 7.99], [4.21, 3.68, 8.67], [4.22, 6.09, 9.92], [6.42, 4.88, 10.5], [4.25, 3.75, 11.24], [4.28, 6.12, 12.6], [4.24, 3.59, 13.58], [6.3, 4.9, 14.48], [4.24, 6.1, 15.21], [4.23, 3.66, 16.21], [6.33, 4.89, 17.03], [4.23, 6.1, 17.88], [4.23, 3.66, 18.74], [6.34, 4.88, 19.64], [4.23, 6.09, 20.49], [4.22, 3.66, 21.22], [6.33, 4.87, 22.36], [8.43, 1.22, 2.6], [6.33, -0.01, 3.74], [6.32, 2.43, 4.48], [8.43, 1.22, 5.35], [6.31, 0.0, 6.22], [6.32, 2.44, 7.1], [8.42, 1.23, 7.99], [6.34, -0.01, 8.67], [6.14, 2.33, 9.96], [8.49, 1.3, 10.5], [6.43, -0.02, 11.25], [6.49, 2.54, 12.6], [6.28, 0.05, 13.58], [8.45, 1.18, 14.48], [6.38, 2.47, 15.23], [6.34, 0.01, 16.21], [8.45, 1.22, 17.03], [6.35, 2.45, 17.88], [6.34, 0.01, 18.74], [8.45, 1.22, 19.64], [6.34, 2.44, 20.49], [6.33, 0.0, 21.22], [8.44, 1.22, 22.36], [10.54, 4.87, 2.61], [8.43, 3.65, 3.75], [8.43, 6.08, 4.47], [10.54, 4.86, 5.34], [8.43, 3.65, 6.25], [8.43, 6.07, 7.08], [10.53, 4.87, 7.98], [8.41, 3.64, 8.78], [8.47, 6.22, 9.8], [10.5, 4.84, 10.5], [8.44, 3.66, 11.37], [8.46, 5.96, 12.52], [8.48, 3.68, 13.77], [10.62, 4.92, 14.46], [8.45, 6.07, 15.18], [8.45, 3.66, 16.31], [10.57, 4.88, 17.02], [8.45, 6.09, 17.87], [8.45, 3.66, 18.77], [10.56, 4.88, 19.63], [8.45, 6.09, 20.49], [8.44, 3.66, 21.24], [10.55, 4.87, 22.36], [3.7, 0.93, 9.83]], "top_of_the_easiest_route_A": [[4.22, 1.22, 0.0], [2.11, 0.0, 1.16], [2.11, 2.44, 1.96], [2.11, 2.44, 23.01], [2.11, 0.0, 23.81], [6.33, 4.87, 0.0], [4.22, 3.65, 1.16], [4.22, 6.09, 1.96], [4.22, 6.09, 23.01], [4.22, 3.65, 23.81], [8.44, 1.22, 0.0], [6.33, 0.0, 1.16], [6.33, 2.44, 1.96], [6.33, 2.44, 23.01], [6.33, 0.0, 23.81], [10.55, 4.87, 0.0], [8.44, 3.65, 1.16], [8.44, 6.09, 1.96], [8.44, 6.09, 23.01], [8.44, 3.65, 23.81], [4.24, 1.21, 2.61], [2.14, -0.01, 3.73], [2.15, 2.43, 4.46], [4.27, 1.21, 5.32], [2.17, -0.01, 6.2], [2.18, 2.43, 7.04], [4.3, 1.21, 7.92], [2.2, -0.02, 8.67], [2.21, 2.41, 9.65], [4.3, 1.23, 10.44], [2.17, -0.06, 11.22], [2.46, 2.48, 12.07], [1.98, 0.2, 13.55], [4.13, 1.25, 14.47], [2.04, 2.48, 15.34], [2.03, 0.0, 16.21], [4.13, 1.23, 17.02], [2.05, 2.46, 17.94], [2.05, 0.01, 18.74], [4.17, 1.23, 19.63], [2.07, 2.44, 20.51], [2.08, 0.0, 21.23], [4.21, 1.22, 22.36], [6.34, 4.87, 2.61], [4.25, 3.65, 3.73], [4.26, 6.08, 4.48], [6.38, 4.86, 5.34], [4.28, 3.65, 6.21], [4.29, 6.08, 7.1], [6.4, 4.86, 7.96], [4.31, 3.65, 8.68], [4.31, 6.1, 9.87], [6.5, 4.84, 10.47], [4.39, 3.73, 11.25], [4.19, 6.12, 12.56], [4.21, 3.68, 13.62], [6.24, 4.93, 14.48], [4.13, 6.07, 15.21], [4.16, 3.68, 16.25], [6.26, 4.89, 17.02], [4.15, 6.09, 17.88], [4.16, 3.66, 18.76], [6.28, 4.88, 19.64], [4.18, 6.09, 20.5], [4.19, 3.66, 21.24], [6.32, 4.87, 22.36], [8.45, 1.21, 2.61], [6.36, -0.01, 3.73], [6.37, 2.43, 4.47], [8.49, 1.21, 5.33], [6.39, -0.01, 6.21], [6.4, 2.43, 7.09], [8.51, 1.21, 7.94], [6.42, -0.01, 8.69], [6.42, 2.4, 9.81], [8.54, 1.25, 10.47], [6.4, -0.01, 11.27], [6.34, 2.42, 12.49], [6.21, -0.01, 13.61], [8.16, 1.12, 14.68], [6.2, 2.48, 15.19], [6.23, 0.02, 16.25], [8.37, 1.23, 17.1], [6.25, 2.45, 17.88], [6.27, 0.01, 18.76], [8.39, 1.23, 19.67], [6.28, 2.44, 20.5], [6.29, 0.0, 21.23], [8.42, 1.22, 22.36], [10.56, 4.87, 2.61], [8.47, 3.65, 3.74], [8.48, 6.08, 4.47], [10.6, 4.86, 5.33], [8.49, 3.65, 6.22], [8.51, 6.08, 7.09], [10.62, 4.87, 7.95], [8.51, 3.65, 8.74], [8.56, 6.1, 9.82], [10.63, 4.82, 10.48], [8.54, 3.64, 11.34], [8.41, 6.08, 12.49], [8.38, 3.6, 13.68], [10.49, 4.88, 14.48], [8.34, 6.1, 15.14], [8.34, 3.68, 16.26], [10.46, 4.89, 17.02], [8.37, 6.1, 17.87], [8.37, 3.67, 18.76], [10.5, 4.88, 19.64], [8.4, 6.1, 20.49], [8.4, 3.66, 21.24], [10.53, 4.88, 22.36], [1.15, 2.03, 13.58]]}, "notes_on_the_results": {"doubts": ["For B as an interstitial, at the boundary: its lowest form also has Al of the clean cell over 0.7 Å from any site, as when the guest pushes an atom aside or takes its place. Its routes don't pass that form, so its barriers assume equilibrium between the forms, and leaving it may take more."]}, "run_times": ["search for forms and paths on the learned potential PET-MAD (113 atoms): 731 s on 16 vCPUs (AMD EPYC).", "r²SCAN relaxations of forms, paths and saddles in the DFT code, 6 runs (113 to 129 atoms): 242 to 1,859 s each on 8 vCPUs (AMD EPYC 9755).", "search for forms and paths on the learned potential PET-MAD, 6 runs (113 to 129 atoms): 2 to 326 s each on 8 vCPUs (AMD EPYC, Intel Xeon).", "r²SCAN single point, with a search for lower electronic states, in the DFT code, 5 runs (112 to 113 atoms): 464 to 983 s each on 8 vCPUs (AMD EPYC, AMD EPYC 9755).", "PBEsol stresses of the perfect crystal, for its lattice, in the DFT code (2 atoms): 5 s on 16 vCPUs (AMD EPYC).", "PBEsol single point, with a search for lower electronic states, in the DFT code, 3 runs (112 to 113 atoms): 223 to 279 s each on 8 vCPUs (AMD EPYC, AMD EPYC 9755).", "RPBE stresses of the perfect crystal, for its lattice, in the DFT code (2 atoms): 5 s on 16 vCPUs (AMD EPYC).", "RPBE single point, with a search for lower electronic states, in the DFT code, 3 runs (112 to 113 atoms): 218 to 367 s each on 8 vCPUs (AMD EPYC, AMD EPYC 9755).", "r²SCAN single point, with a search for lower electronic states, in the DFT code, 2 runs (129 atoms): 32 to 33 s each on one H100.", "PBEsol single point, with a search for lower electronic states, in the DFT code, 2 runs (129 atoms): 18 to 25 s each on one H100.", "RPBE single point, with a search for lower electronic states, in the DFT code, 2 runs (129 atoms): 22 to 29 s each on one H100.", "r²SCAN single point, with a search for lower electronic states, in the DFT code (128 atoms): 28 s on one H200.", "PBEsol single point, with a search for lower electronic states, in the DFT code (128 atoms): 17 s on one H200.", "RPBE single point, with a search for lower electronic states, in the DFT code (128 atoms): 17 s on one H200."]}